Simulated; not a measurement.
{"formula": "Mg4Pt7Ge6", "space_group": "Im-3m", "property": "orbital make-up of the electronic states", "method": {"name": "r²SCAN, with Löwdin's projections of the states", "program": "our DFT code", "known_error": "In our tests on 61 crystals, our DFT code and VASP agreed within 0.05 eV on a centre and 1 point on a share nine times in ten, but another choice of orbitals often changes a share by 10 to 60% of itself, and typically moves a centre by 0.1 eV, or by 0.3 for an early metal's d and 0.7 for a metal's p."}, "notes": ["Our DFT code projects the states on free atoms' orbitals, made orthogonal by Löwdin's method, and our own script averages over energy, so counts and shares are approximate.", "A shell's centre is the mean energy of the middle 80% of its filled states, over all its element's atoms, and its marks are the means around their 10% and 90% points. Its count includes its share of the bonds, so a formally empty shell has one too.", "Energies are from the Fermi level, and states are counted down to −12 eV, or −17 for Ge 4s and Ge 4p. A shell may have gaps between its marks, so its centre is a mean and needn't be a level. Weight in a distant band can pull a mark far out, and the centre too.", "Densities of states are of both spins, and are converged to about 5%, except beside narrow peaks and in dips. Those at the Fermi level are averaged over about 0.1 eV, so beside a steep edge they take in its tail.", "The rest of the states lies in shells that aren't named, such as most elements' outer s, or in no orbital, as between the atoms. Most metals' empty p shells aren't projected on, so their neighbours' counts and shares take in part of that weight.", "These states are calculated without spin–orbit coupling, which would split Pt 5d."], "structure": {"cell": {"a": 8.211}, "sites": [["Mg", "8c", 0.25, 0.25, 0.25], ["Pt", "2a", 0, 0, 0], ["Pt", "12d", 0.25, 0, 0.5], ["Ge", "12e", 0.3137, 0, 0]], "relaxed_in": "r²SCAN", "starting_structure": "a guess, made by putting other elements into another crystal's structure, and relaxing or resizing it with learned potentials"}, "values": {"filled_shells": {"Pt 5d": {"electrons_per_atom": 9.0, "centre_eV": -4.35, "lower_mark_eV": -6.5, "upper_mark_eV": -2.4}, "Ge 4s": {"electrons_per_atom": 1.5, "centre_eV": -9.59, "lower_mark_eV": -12.0, "upper_mark_eV": -3.1}, "Ge 4p": {"electrons_per_atom": 3.1, "centre_eV": -4.51, "lower_mark_eV": -7.8, "upper_mark_eV": -1.3}}, "states_at_the_fermi_level_per_eV_per_atom": 0.24, "mean_states_per_eV_per_atom_in_ranges_from_the_fermi_level": {"−1.5 to 0 eV": 0.23, "−0.3 to 0 eV": 0.2, "0 to 0.3 eV": 0.25, "0 to 1.5 eV": 0.33}, "shares_at_the_fermi_level_percent": {"Pt 5d": 38, "Ge 4p": 34, "Ge 4s": 14, "the rest": 14}, "states_at_the_fermi_level_per_eV_per_atom_of_its_element": {"Pt 5d": 0.22, "Ge 4s": 0.093, "Ge 4p": 0.24}}, "ground_state": {"method": "r²SCAN", "program": "our DFT code", "energy_above_hull_meV_per_atom": 0, "magnetic_order": "none"}, "notes_on_the_results": {"notes": ["Within 1.5 eV of the Fermi level the density of states, per eV and atom and averaged over about 0.1 eV, is highest (0.52) at +1.35 eV. Within 1.5 eV of the Fermi level it is lowest (0.17) at −0.70 eV."]}, "run_times": {"this_property": ["Our DFT code, r²SCAN single point with density of states (17 atoms, 6×6×6 k-mesh, 12×12×12 k-mesh for the density of states): 24 s on 16 vCPUs (Intel Xeon)."]}}